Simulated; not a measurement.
{"material": "Pnma MoO₃(100) on Fm-3m GeTe(100)", "family": "junctions of semiconductors and insulators", "design": {"substrate": "GeTe Fm-3m", "film": "MoO3", "fit": 1}, "method": "One abrupt interface between two stoichiometric slabs in vacuum, at 0 K, with the film strained to the substrate. Indices are on the axes of each space group's standard setting. Each crystal was relaxed beforehand in r²SCAN+rVV10 in VASP. The learned potential PET-MAD ranked its faces and endings, and with D3 chose the arrangement, and but for magnetic metals and some other magnets set the film's thinning and inner displacements and each slab's far face, which DFT holds as they are. r²SCAN+rVV10 in our DFT code (PAW, 480 eV, dipole correction) relaxed up to 6 Å on each side of the interface, and the same atoms of each slab alone, for up to three pairs of endings. The values are those of the pair with the highest work of separation less the cost of its two cuts, which is the potential's less what the bare slabs gain in DFT. Band edges are those of the unstrained bulk crystals in HSE06, plus any spin–orbit shift from r²SCAN in VASP, lined up by the atoms' potentials in each slab's middle, and followed to the interface along any field there.", "check_against_measurements": {"summary": "The valence offsets were compared with published measurements on 103 pairs, whatever face was measured, and the conduction offsets on 40, many of them derived from measured gaps. They were 0.91 and 0.93 eV off (root mean square). Half of the valence offsets were within 0.38 eV, but 19 missed by over 1 eV, and the worst by 3.9 eV. Sorted afterwards, those with a face that is said to be made neutral by a partly filled plane, or with a warning of a field, did no better than predicting no change, and those with a gap of over 6 eV were about 1.2 eV off. The work and the dipole are unchecked. About a fifth of the library was added after this comparison: most of its magnets, ordered alloys and semimetals, every crystal of over 24 atoms, and those with Pr, Nd or a noble gas.", "properties": {"valence offset": {"bar": "missed, with a mean error in a change of 0.92 eV, against a bar of 0.35 and 1.76 for predicting no change", "least_change_taken_as_resolved": "0.95 eV"}, "conduction offset": {"bar": "missed, with a mean error in a change of 0.70 eV, against a bar of 0.35 and 1.42 for predicting no change", "least_change_taken_as_resolved": "0.95 eV"}}}, "known_limit": "Our DFT code often warns that a k-mesh, which is shifted off Γ, lacks the crystal's symmetry. For 107 bulk crystals with that warning, the HSE06 gaps were within 0.1 eV of VASP's. Its effect on the slabs is untested.", "warnings": ["Spin–orbit coupling may close or invert GeTe's gap, which these edges don't allow for, so they may be out by a few tenths of an eV.", "Nothing tests how far the two crystals would react in time, or whether this interface could be grown. Other faces, endings or oxygen contents can give very different values."], "caution": "Some of these results are doubtful; see the notes after them.", "substrate": {"formula": "GeTe", "space_group": "Fm-3m", "lattice_lengths_A": [5.945, 5.945, 5.945], "face": "(100)", "cells_in_the_ending": 1, "outer_planes_before_relaxing": "GeTe, GeTe at 3.0 Å", "on_the_relaxed_bare_face": "each element's outermost atom lies at a depth of 0.0 Å for Te and 0.2 Å for Ge", "hse06_gap_eV": 0.28, "r2scan_rvv10_gap_without_spin_orbit_coupling_eV": 0.12, "spin_orbit_coupling_included": true, "bare_ionisation_energy_eV": 4.28, "bare_electron_affinity_eV": 4.0}, "film": {"formula": "MoO3", "space_group": "Pnma", "lattice_lengths_A": [13.616, 3.687, 3.901], "face": "(100)", "cells_in_the_ending": 1, "outer_planes_before_relaxing": "O, MoO at 1.8 Å, O at 2.2 Å", "on_the_relaxed_bare_face": "each element's outermost atom lies at a depth of 0.0 Å for O and 1.7 Å for Mo", "note": "The lattice lengths are the unstrained crystal's, and the bare levels the strained film's.", "hse06_gap_eV": 3.2, "r2scan_rvv10_gap_without_spin_orbit_coupling_eV": 2.25, "spin_orbit_coupling_included": true, "bare_ionisation_energy_eV": 9.45, "bare_electron_affinity_eV": 6.25}, "fit": "5 cells of MoO₃(100) on 4 of GeTe(100), with [012] along [011], in 70.7 Å² and 184 atoms; the film is strained by +2.0% and −3.6% in the plane and +0.4% along its normal", "values": {"valence_offset_eV": -2.93, "conduction_offset_eV": -0.01, "work_of_separation_J_per_m2": 0.47, "shortest_distance_across_A": 1.89, "interface_dipole_eV": 2.24, "alignment": "between types I and II, as the two conduction edges are nearly level"}, "standard_errors": {"valence_offset_eV": 0.2, "conduction_offset_eV": 0.2, "interface_dipole_eV": 0.2}, "definitions": {"valence_offset_eV": "The film's valence edge less the substrate's.", "conduction_offset_eV": "The film's conduction edge less the substrate's.", "work_of_separation_J_per_m2": "The energy to part the interface into two relaxed slabs, with the film still strained.", "shortest_distance_across_A": "The shortest distance between an atom of the substrate and one of the film.", "interface_dipole_eV": "How far joining raises the film's levels against the substrate's, from where a common vacuum level puts them.", "standard_errors": "Rough allowances for tied endings, a field in a slab, charge in r²SCAN's bands or a semimetal's gap on the k-mesh. They aren't statistical, and leave out the method's own error."}, "search": ["the learned potential PET-MAD, with D3's dispersion, relaxed 32 placings, and has a work of separation of 0.44 J/m² for this one", "GeTe ends, before relaxing and in one cell of its face, in GeTe, GeTe at 3.0 Å", "MoO₃ ends, before relaxing and in one cell of its face, in O, MoO at 1.8 Å, O at 2.2 Å"], "other_endings": [], "bonding": "shortest distance across 1.89 Å (O–Ge, the film's atom first); contacts within 1.17 times their covalent radii and 0.7 Å of both atoms' shortest: O–Ge 2.8 per nm² at 1.89–1.90 Å", "structure": {"cell_A": [[8.407, 0.0, 0.0], [0.0, 8.407, 0.0], [0.0, 0.0, 57.6]], "symbols": "Ge Te Ge Te Ge Te Ge Te Ge Te Ge Te Ge Te Ge Te Ge Te Ge Te Ge Te Ge Te Ge Te Ge Te Ge Te Ge Te Ge Te Ge Te Ge Te Ge Te Ge Te Ge Te Ge Te Ge Te Ge Te Ge Te Ge Te Ge Te Ge Te Ge Te Ge Te Ge Te O Mo O O O O Mo O O Mo O O O O Mo O O Mo O O O O Mo O O Mo O O O O Mo O O Mo O O O O Mo O O Mo O O O O Mo O O Mo O O O O Mo O O Mo O O O O Mo O O Mo O O O O Mo O O Mo O O O O Mo O O Mo O O O O Mo O O Mo O O O O Mo O O Mo O O O O Mo O O Mo O O O O Mo O O Mo O O O O Mo O", "substrate_atoms": 64, "positions_from_the_learned_potential_A": [[2.1, 2.27, 7.25], [0.0, 8.29, 7.08], [8.4, 0.09, 9.91], [2.1, 2.0, 10.03], [2.1, 2.1, 13.05], [0.0, 0.0, 13.05], [0.0, 0.0, 16.02], [2.1, 2.1, 16.02], [2.1, 2.1, 19.0], [0.0, 0.0, 19.0], [0.0, 0.0, 21.97], [2.1, 2.1, 21.97], [2.13, 1.84, 25.14], [0.0, 0.01, 24.87], [8.33, 7.74, 28.96], [2.11, 1.93, 27.86], [2.1, 6.47, 7.25], [0.0, 4.08, 7.08], [8.4, 4.3, 9.91], [2.1, 6.2, 10.03], [2.1, 6.31, 13.05], [0.0, 4.2, 13.05], [0.0, 4.2, 16.02], [2.1, 6.31, 16.02], [2.1, 6.31, 19.0], [0.0, 4.2, 19.0], [0.0, 4.2, 21.97], [2.1, 6.31, 21.97], [2.08, 6.19, 25.24], [0.02, 4.22, 25.02], [8.12, 3.96, 27.84], [2.07, 6.19, 28.06], [6.31, 2.27, 7.25], [4.2, 8.29, 7.08], [4.2, 0.09, 9.91], [6.31, 2.0, 10.03], [6.31, 2.1, 13.05], [4.2, 0.0, 13.05], [4.2, 0.0, 16.02], [6.31, 2.1, 16.02], [6.31, 2.1, 19.0], [4.2, 0.0, 19.0], [4.2, 0.0, 21.97], [6.31, 2.1, 21.97], [6.29, 1.88, 25.05], [4.24, 8.39, 24.87], [3.81, 8.23, 28.72], [6.26, 1.95, 27.75], [6.31, 6.47, 7.25], [4.2, 4.08, 7.08], [4.2, 4.3, 9.91], [6.31, 6.2, 10.03], [6.31, 6.31, 13.05], [4.2, 4.2, 13.05], [4.2, 4.2, 16.02], [6.31, 6.31, 16.02], [6.31, 6.31, 19.0], [4.2, 4.2, 19.0], [4.2, 4.2, 21.97], [6.31, 6.31, 21.97], [6.34, 6.19, 25.19], [4.2, 4.25, 25.0], [4.16, 3.8, 27.83], [6.31, 6.18, 27.95], [5.77, 3.28, 50.52], [5.7, 3.24, 48.86], [4.11, 2.5, 48.56], [5.01, 5.03, 48.36], [2.47, 1.66, 46.43], [3.36, 4.2, 46.24], [1.79, 3.42, 45.94], [1.72, 3.39, 44.27], [4.25, 2.54, 43.67], [4.32, 2.59, 42.0], [2.55, 1.62, 41.71], [3.32, 4.14, 41.5], [4.14, 2.47, 39.6], [4.91, 5.0, 39.39], [3.15, 4.01, 39.1], [3.23, 4.05, 37.43], [5.75, 3.21, 36.84], [5.69, 3.18, 35.18], [4.11, 2.37, 34.86], [4.96, 4.92, 34.66], [2.47, 1.54, 32.71], [3.33, 4.09, 32.62], [1.74, 3.29, 32.29], [1.68, 3.34, 30.61], [2.41, 1.59, 50.52], [2.33, 1.56, 48.86], [0.74, 0.81, 48.56], [1.65, 3.35, 48.36], [7.51, 8.38, 46.43], [8.4, 2.52, 46.24], [6.84, 1.74, 45.94], [6.77, 1.71, 44.27], [0.88, 0.86, 43.67], [0.96, 0.9, 42.0], [7.59, 8.35, 41.71], [8.37, 2.46, 41.5], [0.78, 0.78, 39.6], [1.55, 3.31, 39.39], [8.19, 2.33, 39.1], [8.27, 2.37, 37.43], [2.39, 1.52, 36.84], [2.33, 1.5, 35.18], [0.75, 0.69, 34.88], [1.61, 3.24, 34.67], [7.48, 8.29, 32.82], [0.0, 2.43, 32.59], [6.83, 1.62, 32.33], [6.83, 1.49, 30.65], [7.45, 8.32, 50.52], [7.38, 8.28, 48.86], [5.79, 7.54, 48.56], [6.69, 1.67, 48.36], [4.15, 6.7, 46.43], [5.04, 0.84, 46.24], [3.47, 0.06, 45.94], [3.4, 0.02, 44.27], [5.93, 7.59, 43.67], [6.0, 7.63, 42.0], [4.23, 6.67, 41.71], [5.0, 0.78, 41.5], [5.83, 7.51, 39.6], [6.6, 1.63, 39.39], [4.83, 0.65, 39.1], [4.91, 0.69, 37.43], [7.44, 8.25, 36.84], [7.36, 8.23, 35.18], [5.77, 7.43, 34.88], [6.65, 1.55, 34.65], [4.11, 6.61, 32.71], [5.0, 0.72, 32.45], [3.44, 8.33, 32.35], [3.28, 8.25, 30.55], [4.09, 6.64, 50.52], [4.01, 6.6, 48.86], [2.43, 5.86, 48.56], [3.33, 8.39, 48.36], [0.78, 5.02, 46.43], [1.68, 7.57, 46.24], [0.11, 6.79, 45.94], [0.04, 6.75, 44.27], [2.56, 5.91, 43.67], [2.64, 5.95, 42.0], [0.87, 4.99, 41.71], [1.64, 7.51, 41.5], [2.46, 5.83, 39.6], [3.23, 8.36, 39.39], [1.47, 7.38, 39.1], [1.55, 7.41, 37.43], [4.07, 6.57, 36.84], [4.01, 6.52, 35.18], [2.4, 5.76, 34.87], [3.29, 8.28, 34.54], [0.76, 4.94, 32.72], [1.6, 7.46, 32.47], [0.03, 6.65, 32.38], [8.24, 6.75, 30.6], [0.73, 4.96, 50.52], [0.65, 4.92, 48.86], [7.47, 4.18, 48.56], [8.37, 6.71, 48.36], [5.83, 3.34, 46.43], [6.72, 5.88, 46.24], [5.15, 5.1, 45.94], [5.09, 5.07, 44.27], [7.61, 4.23, 43.67], [7.68, 4.27, 42.0], [5.91, 3.3, 41.71], [6.68, 5.82, 41.5], [7.51, 4.15, 39.6], [8.28, 6.68, 39.39], [6.51, 5.69, 39.1], [6.59, 5.73, 37.43], [0.71, 4.89, 36.84], [0.65, 4.85, 35.18], [7.46, 4.07, 34.87], [8.32, 6.6, 34.57], [5.84, 3.22, 32.74], [6.65, 5.77, 32.49], [5.07, 4.92, 32.27], [4.95, 4.84, 30.58]], "relaxed_positions_A": [[2.1, 2.27, 7.25], [0.0, 8.29, 7.08], [8.4, 0.09, 9.91], [2.1, 2.0, 10.03], [2.1, 2.1, 13.05], [0.0, 0.0, 13.05], [0.0, 0.0, 16.02], [2.1, 2.1, 16.02], [2.1, 2.1, 19.0], [0.0, 0.0, 19.0], [0.0, 0.0, 21.97], [2.1, 2.1, 21.97], [2.13, 1.86, 25.06], [0.01, -0.03, 24.87], [8.36, 7.72, 28.86], [2.11, 1.91, 27.82], [2.1, 6.47, 7.25], [0.0, 4.08, 7.08], [8.4, 4.3, 9.91], [2.1, 6.2, 10.03], [2.1, 6.31, 13.05], [0.0, 4.2, 13.05], [0.0, 4.2, 16.02], [2.1, 6.31, 16.02], [2.1, 6.31, 19.0], [0.0, 4.2, 19.0], [0.0, 4.2, 21.97], [2.1, 6.31, 21.97], [2.06, 6.2, 25.21], [0.04, 4.17, 25.04], [8.11, 3.94, 27.8], [2.09, 6.14, 28.04], [6.31, 2.27, 7.25], [4.2, 8.29, 7.08], [4.2, 0.09, 9.91], [6.31, 2.0, 10.03], [6.31, 2.1, 13.05], [4.2, 0.0, 13.05], [4.2, 0.0, 16.02], [6.31, 2.1, 16.02], [6.31, 2.1, 19.0], [4.2, 0.0, 19.0], [4.2, 0.0, 21.97], [6.31, 2.1, 21.97], [6.25, 1.87, 24.97], [4.24, 8.35, 24.85], [3.81, 8.22, 28.67], [6.27, 1.93, 27.68], [6.31, 6.47, 7.25], [4.2, 4.08, 7.08], [4.2, 4.3, 9.91], [6.31, 6.2, 10.03], [6.31, 6.31, 13.05], [4.2, 4.2, 13.05], [4.2, 4.2, 16.02], [6.31, 6.31, 16.02], [6.31, 6.31, 19.0], [4.2, 4.2, 19.0], [4.2, 4.2, 21.97], [6.31, 6.31, 21.97], [6.34, 6.2, 25.14], [4.22, 4.18, 24.99], [4.19, 3.76, 27.78], [6.32, 6.13, 27.91], [5.75, 3.32, 50.44], [5.68, 3.28, 48.78], [4.09, 2.54, 48.48], [4.99, 5.08, 48.28], [2.45, 1.7, 46.34], [3.34, 4.25, 46.16], [1.77, 3.47, 45.86], [1.71, 3.43, 44.19], [4.23, 2.59, 43.59], [4.31, 2.63, 41.92], [2.53, 1.67, 41.63], [3.3, 4.19, 41.42], [4.13, 2.51, 39.52], [4.9, 5.04, 39.31], [3.13, 4.06, 39.02], [3.21, 4.09, 37.35], [5.74, 3.25, 36.76], [5.69, 3.23, 35.1], [4.07, 2.41, 34.81], [4.93, 4.96, 34.58], [2.43, 1.59, 32.65], [3.28, 4.12, 32.5], [1.64, 3.33, 32.2], [1.59, 3.36, 30.52], [2.39, 1.64, 50.44], [2.32, 1.6, 48.78], [0.73, 0.86, 48.48], [1.63, 3.39, 48.28], [7.49, 8.43, 46.34], [8.38, 2.57, 46.16], [6.82, 1.79, 45.86], [6.75, 1.75, 44.19], [0.87, 0.91, 43.59], [0.94, 0.95, 41.92], [7.57, 8.39, 41.63], [8.35, 2.51, 41.42], [0.76, 0.83, 39.52], [1.53, 3.36, 39.31], [8.18, 2.38, 39.02], [8.26, 2.41, 37.35], [2.38, 1.57, 36.76], [2.32, 1.55, 35.09], [0.72, 0.73, 34.82], [1.57, 3.27, 34.59], [7.46, 8.33, 32.74], [-0.06, 2.45, 32.49], [6.72, 1.65, 32.22], [6.75, 1.56, 30.54], [7.44, 8.36, 50.44], [7.36, 8.33, 48.78], [5.77, 7.58, 48.48], [6.67, 1.71, 48.28], [4.13, 6.74, 46.34], [5.02, 0.88, 46.16], [3.46, 0.1, 45.86], [3.39, 0.07, 44.19], [5.91, 7.63, 43.59], [5.99, 7.67, 41.92], [4.21, 6.71, 41.63], [4.99, 0.82, 41.42], [5.81, 7.55, 39.52], [6.58, 1.68, 39.31], [4.81, 0.69, 39.02], [4.89, 0.73, 37.35], [7.42, 8.29, 36.76], [7.36, 8.29, 35.09], [5.74, 7.47, 34.82], [6.61, 1.59, 34.57], [4.1, 6.65, 32.66], [4.95, 0.75, 32.36], [3.34, 8.36, 32.28], [3.24, 8.28, 30.48], [4.07, 6.68, 50.44], [4.0, 6.65, 48.78], [2.41, 5.9, 48.48], [3.31, 8.44, 48.28], [0.77, 5.06, 46.34], [1.66, 7.61, 46.16], [0.09, 6.83, 45.86], [0.02, 6.79, 44.19], [2.55, 5.95, 43.59], [2.62, 5.99, 41.92], [0.85, 5.03, 41.63], [1.62, 7.55, 41.42], [2.45, 5.87, 39.52], [3.22, 8.4, 39.31], [1.45, 7.42, 39.02], [1.53, 7.46, 37.35], [4.06, 6.61, 36.76], [4.01, 6.57, 35.09], [2.38, 5.8, 34.81], [3.25, 8.32, 34.46], [0.73, 4.98, 32.67], [1.57, 7.49, 32.39], [-0.06, 6.68, 32.3], [8.25, 6.78, 30.51], [0.71, 5.0, 50.44], [0.63, 4.97, 48.78], [7.45, 4.22, 48.48], [8.35, 6.76, 48.28], [5.81, 3.38, 46.34], [6.7, 5.93, 46.16], [5.14, 5.15, 45.86], [5.07, 5.11, 44.19], [7.59, 4.27, 43.59], [7.67, 4.31, 41.92], [5.89, 3.35, 41.63], [6.67, 5.87, 41.42], [7.49, 4.19, 39.52], [8.26, 6.72, 39.31], [6.49, 5.74, 39.02], [6.58, 5.77, 37.35], [0.69, 4.93, 36.76], [0.65, 4.9, 35.1], [7.43, 4.11, 34.81], [8.28, 6.63, 34.49], [5.79, 3.27, 32.67], [6.63, 5.81, 32.37], [4.98, 4.97, 32.18], [4.89, 4.9, 30.5]], "largest_force_eV_per_A": 0.069}, "notes_on_the_results": {"warnings": ["The slab of MoO₃ carries a field, by which its levels are put 0.14 eV lower at the interface than in its middle. The values are less sure for that.", "In r²SCAN's narrower gaps the two crystals' bands overlap, so charge that passes between them may make the offsets too small."]}, "run_times": ["structure search with the learned potential PET-MAD and D3 (184 atoms): 355 s on 16 vCPUs (AMD EPYC).", "r²SCAN+rVV10 potentials and edges of a bulk crystal in our DFT code, 2 runs (2 to 16 atoms): 3 to 6 s each on 16 vCPUs (AMD EPYC).", "HSE06 band edges of a bulk crystal in our DFT code, 2 runs (2 to 16 atoms): 5 to 13 s each on 16 vCPUs (AMD EPYC, Intel Xeon).", "r²SCAN+rVV10 relaxation of a slab in our DFT code, 3 runs (64 to 184 atoms): 100 to 1,203 s each on 16 vCPUs (AMD EPYC).", "r²SCAN+rVV10 single point of a slab in our DFT code (184 atoms): 265 s on 60 vCPUs (Intel Xeon).", "r²SCAN+rVV10 single point of a slab in our DFT code, 2 runs (64 to 120 atoms): 100 to 132 s each on 16 vCPUs (AMD EPYC)."]}